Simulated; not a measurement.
{"material": "P-62m SrP(10-10) on Cmcm InVO₄(001)", "family": "junctions of semiconductors and insulators", "design": {"substrate": "InVO4", "film": "SrP", "fit": 1}, "method": "One abrupt interface between two stoichiometric slabs in vacuum, at 0 K, with the film strained to the substrate. Indices are on the axes of each space group's standard setting. Each crystal was relaxed beforehand in r²SCAN+rVV10 in VASP. The learned potential PET-MAD ranked its faces and endings, and with D3 chose the arrangement, and but for magnetic metals and some other magnets set the film's thinning and inner displacements and each slab's far face, which DFT holds as they are. r²SCAN+rVV10 in our DFT code (PAW, 480 eV, dipole correction) relaxed up to 6 Å on each side of the interface, and the same atoms of each slab alone, for up to three pairs of endings. The values are those of the pair with the highest work of separation less the cost of its two cuts, which is the potential's less what the bare slabs gain in DFT. Band edges are those of the unstrained bulk crystals in HSE06, plus any spin–orbit shift from r²SCAN in VASP, lined up by the atoms' potentials in each slab's middle, and followed to the interface along any field there.", "check_against_measurements": {"summary": "The valence offsets were compared with published measurements on 103 pairs, whatever face was measured, and the conduction offsets on 40, many of them derived from measured gaps. They were 0.91 and 0.93 eV off (root mean square). Half of the valence offsets were within 0.38 eV, but 19 missed by over 1 eV, and the worst by 3.9 eV. Sorted afterwards, those with a face that is said to be made neutral by a partly filled plane, or with a warning of a field, did no better than predicting no change, and those with a gap of over 6 eV were about 1.2 eV off. The work and the dipole are unchecked. About a fifth of the library was added after this comparison: most of its magnets, ordered alloys and semimetals, every crystal of over 24 atoms, and those with Pr, Nd or a noble gas.", "properties": {"valence offset": {"bar": "missed, with a mean error in a change of 0.92 eV, against a bar of 0.35 and 1.76 for predicting no change", "least_change_taken_as_resolved": "0.95 eV"}, "conduction offset": {"bar": "missed, with a mean error in a change of 0.70 eV, against a bar of 0.35 and 1.42 for predicting no change", "least_change_taken_as_resolved": "0.95 eV"}}}, "warnings": ["Nothing tests how far the two crystals would react in time, or whether this interface could be grown. Other faces, endings or oxygen contents can give very different values."], "caution": "Some of these results are doubtful; see the notes after them.", "substrate": {"formula": "InVO4", "space_group": "Cmcm", "lattice_lengths_A": [5.751, 8.446, 6.621], "face": "(001)", "cells_in_the_ending": 2, "outer_planes_before_relaxing": "InO₂, V₂O₄ at 1.7 Å", "on_the_relaxed_bare_face": "each element's outermost atom lies at a depth of 0.0 Å for O, 0.4 Å for In and 1.6 Å for V", "hse06_gap_eV": 4.65, "r2scan_rvv10_gap_without_spin_orbit_coupling_eV": 3.53, "spin_orbit_coupling_included": true, "bare_ionisation_energy_eV": 7.87, "bare_electron_affinity_eV": 3.22}, "film": {"formula": "SrP", "space_group": "P-62m", "lattice_lengths_A": [8.055, 8.055, 6.027], "face": "(10-10)", "cells_in_the_ending": 1, "outer_planes_before_relaxing": "SrP₂, Sr at 0.4 Å, Sr₂P₂ at 2.5 Å", "on_the_relaxed_bare_face": "each element's outermost atom lies at a depth of 0.0 Å for Sr and 0.2 Å for P", "note": "The lattice lengths are the unstrained crystal's, and the bare levels the strained film's.", "hse06_gap_eV": 1.14, "r2scan_rvv10_gap_without_spin_orbit_coupling_eV": 0.73, "spin_orbit_coupling_included": true, "bare_ionisation_energy_eV": 3.55, "bare_electron_affinity_eV": 2.42}, "fit": "2 cells of SrP(10-10) on 4 of InVO₄(001), with [1-213] along [1-10], in 97.2 Å² and 240 atoms; the film is strained by +4.9% and −4.6% in the plane and −0.2% along its normal", "values": {"valence_offset_eV": 3.71, "conduction_offset_eV": 0.2, "work_of_separation_J_per_m2": 2.09, "shortest_distance_across_A": 2.4, "interface_dipole_eV": -0.61, "alignment": "staggered (type II), with the lower conduction edge in InVO₄ and the higher valence edge in SrP"}, "standard_errors": {"valence_offset_eV": 0.07, "conduction_offset_eV": 0.07, "interface_dipole_eV": 0.07}, "definitions": {"valence_offset_eV": "The film's valence edge less the substrate's.", "conduction_offset_eV": "The film's conduction edge less the substrate's.", "work_of_separation_J_per_m2": "The energy to part the interface into two relaxed slabs, with the film still strained.", "shortest_distance_across_A": "The shortest distance between an atom of the substrate and one of the film.", "interface_dipole_eV": "How far joining raises the film's levels against the substrate's, from where a common vacuum level puts them.", "standard_errors": "Rough allowances for tied endings, a field in a slab, charge in r²SCAN's bands or a semimetal's gap on the k-mesh. They aren't statistical, and leave out the method's own error."}, "search": ["the learned potential PET-MAD, with D3's dispersion, relaxed 32 placings, and has a work of separation of 2.13 J/m² for this one", "InVO₄(001) is made neutral by a partly filled outer plane, and ends, before relaxing and in 2 cells of its face, in InO₂, V₂O₄ at 1.7 Å", "SrP ends, before relaxing and in one cell of its face, in SrP₂, Sr at 0.4 Å, Sr₂P₂ at 2.5 Å"], "other_endings": [], "bonding": "shortest distance across 2.40 Å (Sr–O, the film's atom first); contacts within 1.17 times their covalent radii and 0.7 Å of both atoms' shortest: Sr–O 9.3 per nm² at 2.40–2.68 Å, P–In 1.0 per nm² at 2.48 Å, Sr–In 1.0 per nm² at 3.24 Å", "structure": {"cell_A": [[-10.218, 0.0, 0.0], [3.745, -9.507, 0.0], [0.0, 0.0, 61.44]], "symbols": "In O O V O O V O O O O In In O O V O O V O O O O In In O O V O O V O O O O In In O O V O O V O O O O In In O O V O O V O O O O In In O O V O O V O O O O In In O O V O O V O O O O In In O O V O O V O O O O In In O O V O O V O O O O In In O O V O O V O O O O In In O O V O O V O O O O In In O O V O O V O O O O In Sr P P Sr Sr Sr P P Sr P P Sr Sr P P Sr Sr Sr P P Sr P P Sr Sr P P Sr Sr Sr P P Sr P P Sr Sr P P Sr Sr Sr P P Sr P P Sr Sr P P Sr Sr Sr P P Sr P P Sr Sr P P Sr Sr Sr P P Sr P P Sr Sr P P Sr Sr Sr P P Sr P P Sr Sr P P Sr Sr Sr P P Sr P P Sr", "substrate_atoms": 144, "positions_from_the_learned_potential_A": [[-8.17, -4.29, 7.32], [0.22, -3.48, 7.06], [-6.26, -3.8, 6.88], [-0.58, -2.94, 8.52], [-2.16, -3.46, 8.63], [-0.39, -1.13, 8.55], [-4.04, -7.77, 8.48], [-5.65, -8.04, 9.13], [-3.71, -6.13, 8.51], [0.13, -3.56, 9.88], [-4.89, -3.78, 9.52], [1.83, -4.74, 10.41], [-3.16, -4.76, 10.08], [-1.47, -5.92, 10.56], [-6.63, -5.89, 10.62], [-2.61, -1.74, 11.93], [-0.96, -1.08, 11.97], [-2.66, -3.5, 11.88], [-5.8, -6.44, 11.94], [-4.17, -5.76, 11.87], [-5.85, -8.22, 12.01], [-1.49, -5.94, 13.31], [-6.6, -5.94, 13.31], [1.87, -4.75, 13.59], [-3.24, -4.75, 13.59], [0.13, -3.56, 13.88], [-4.98, -3.56, 13.88], [-0.66, -3.03, 15.25], [-2.3, -3.7, 15.25], [-0.64, -1.26, 15.25], [-3.89, -7.78, 15.25], [-5.53, -8.45, 15.25], [-3.87, -6.01, 15.25], [0.13, -3.56, 16.62], [-4.98, -3.56, 16.62], [1.87, -4.75, 16.9], [-3.24, -4.75, 16.9], [-1.49, -5.94, 17.19], [-6.6, -5.94, 17.19], [-2.58, -1.72, 18.56], [-0.94, -1.05, 18.56], [-2.6, -3.49, 18.56], [-5.82, -6.48, 18.56], [-4.18, -5.81, 18.56], [-5.84, -8.25, 18.56], [-1.49, -5.94, 19.93], [-6.6, -5.94, 19.93], [1.87, -4.75, 20.21], [-3.24, -4.75, 20.21], [0.13, -3.56, 20.5], [-4.98, -3.56, 20.5], [-0.63, -3.03, 21.88], [-2.27, -3.72, 21.9], [-0.6, -1.26, 21.93], [-3.88, -7.8, 21.87], [-5.52, -8.48, 21.91], [-3.85, -6.03, 21.89], [0.16, -3.59, 23.24], [-4.96, -3.56, 23.24], [-8.32, -4.8, 23.49], [-3.26, -4.75, 23.51], [-1.54, -5.9, 24.05], [-6.61, -5.95, 23.89], [-2.59, -1.73, 25.32], [-1.05, -0.96, 25.35], [-2.5, -3.51, 25.23], [-5.85, -6.42, 25.3], [-4.17, -5.73, 25.25], [-5.83, -8.16, 25.25], [-1.27, -6.08, 26.85], [-6.66, -5.9, 26.66], [-3.06, -4.83, 26.79], [-6.3, -9.05, 7.32], [2.09, -8.24, 7.06], [-4.39, -8.55, 6.88], [1.29, -7.69, 8.52], [-0.28, -8.21, 8.63], [1.48, -5.88, 8.55], [-5.92, -3.01, 8.48], [-7.53, -3.29, 9.13], [-5.58, -1.38, 8.51], [2.0, -8.32, 9.88], [-3.01, -8.54, 9.52], [3.71, -9.49, 10.41], [-5.03, -0.01, 10.08], [-3.34, -1.17, 10.56], [-8.5, -1.14, 10.62], [-0.74, -6.5, 11.93], [0.91, -5.83, 11.97], [-0.79, -8.25, 11.88], [-7.67, -1.69, 11.94], [-6.04, -1.01, 11.87], [-7.73, -3.47, 12.01], [-3.36, -1.19, 13.31], [-8.47, -1.19, 13.31], [0.0, 0.0, 13.59], [-5.11, -0.0, 13.59], [2.0, -8.32, 13.88], [-3.11, -8.32, 13.88], [1.22, -7.78, 15.25], [-0.42, -8.45, 15.25], [1.24, -6.01, 15.25], [-5.77, -3.03, 15.25], [-7.41, -3.7, 15.25], [-5.75, -1.26, 15.25], [2.0, -8.32, 16.62], [-3.11, -8.32, 16.62], [0.0, 0.0, 16.9], [-5.11, -0.0, 16.9], [-3.36, -1.19, 17.19], [-8.47, -1.19, 17.19], [-0.71, -6.48, 18.56], [0.93, -5.81, 18.56], [-0.73, -8.25, 18.56], [-7.69, -1.72, 18.56], [-6.05, -1.05, 18.56], [-7.71, -3.49, 18.56], [-3.36, -1.19, 19.93], [-8.47, -1.19, 19.93], [0.0, 0.0, 20.21], [-5.11, -0.0, 20.21], [2.0, -8.32, 20.5], [-3.11, -8.32, 20.5], [1.22, -7.79, 21.86], [-0.42, -8.46, 21.86], [1.23, -6.03, 21.86], [-5.76, -3.04, 21.86], [-7.39, -3.72, 21.87], [-5.73, -1.27, 21.87], [1.97, -8.31, 23.25], [-3.07, -8.33, 23.24], [3.69, -9.44, 23.6], [-5.08, -0.01, 23.47], [-3.37, -1.21, 23.96], [-8.64, -1.14, 24.09], [-0.62, -6.5, 25.27], [0.93, -5.77, 25.2], [-0.63, -8.24, 25.13], [-7.62, -1.82, 25.21], [-6.05, -1.03, 25.1], [-7.55, -3.51, 25.0], [-3.52, -1.39, 26.73], [-8.22, -1.7, 26.8], [-1.54, -9.43, 26.78], [-4.12, -9.31, 54.56], [-1.2, -9.16, 54.32], [-6.94, -2.57, 54.32], [-2.08, -0.26, 54.33], [-8.92, -2.56, 52.08], [2.07, -6.57, 52.15], [-5.05, -7.31, 52.27], [-6.32, -9.18, 52.26], [-1.93, -0.37, 49.99], [-8.21, -4.44, 49.84], [0.09, -7.32, 49.83], [-4.44, -9.1, 49.67], [2.29, -6.72, 47.67], [-4.72, -6.81, 47.51], [-0.16, -0.19, 47.51], [-8.66, -2.75, 47.35], [-2.17, -0.21, 45.19], [-4.66, -8.95, 45.19], [-5.28, -0.2, 45.19], [-6.6, -2.02, 45.19], [-8.66, -2.75, 43.03], [-4.72, -6.81, 42.87], [-0.16, -0.19, 42.87], [2.29, -6.72, 42.71], [-4.44, -9.1, 40.7], [-1.23, -9.19, 40.54], [-6.89, -2.56, 40.55], [-1.93, -0.37, 40.39], [-8.9, -2.58, 38.23], [2.06, -6.57, 38.23], [-5.03, -7.33, 38.23], [-6.34, -9.15, 38.22], [-1.93, -0.37, 36.06], [-8.21, -4.44, 35.91], [0.09, -7.32, 35.91], [-4.44, -9.1, 35.75], [2.29, -6.72, 33.74], [-4.72, -6.81, 33.58], [-0.16, -0.19, 33.58], [-8.69, -2.79, 33.22], [-1.97, -0.05, 31.22], [-4.37, -9.21, 31.3], [1.56, -4.44, 30.37], [0.51, -6.24, 31.34], [-8.49, -4.34, 27.11], [-4.59, -7.22, 29.2], [0.64, -2.37, 30.2], [-9.89, -0.01, 27.22], [-0.88, -4.55, 54.56], [-8.18, -4.41, 54.32], [0.04, -7.32, 54.32], [-5.32, -5.01, 54.33], [-1.94, -7.31, 52.08], [-4.91, -1.81, 52.15], [-1.81, -2.55, 52.27], [-3.09, -4.42, 52.26], [-5.17, -5.12, 49.99], [-1.23, -9.19, 49.84], [-6.89, -2.56, 49.83], [-1.2, -4.34, 49.67], [-4.7, -1.97, 47.67], [-1.49, -2.06, 47.51], [-3.4, -4.94, 47.51], [-1.68, -7.5, 47.35], [-5.41, -4.96, 45.19], [-1.43, -4.2, 45.19], [1.7, -4.96, 45.19], [0.38, -6.78, 45.19], [-1.68, -7.5, 43.03], [-1.49, -2.06, 42.87], [-3.4, -4.94, 42.87], [-4.69, -1.97, 42.71], [-1.2, -4.34, 40.7], [-8.21, -4.44, 40.54], [0.09, -7.32, 40.55], [-5.17, -5.12, 40.39], [-1.91, -7.34, 38.23], [-4.92, -1.82, 38.23], [-1.79, -2.58, 38.23], [-3.11, -4.4, 38.22], [-5.17, -5.12, 36.06], [-1.23, -9.19, 35.91], [-6.89, -2.56, 35.91], [-1.2, -4.34, 35.75], [-4.7, -1.97, 33.74], [-1.49, -2.06, 33.58], [-3.4, -4.94, 33.58], [-1.63, -7.43, 33.39], [-5.72, -5.13, 31.19], [-1.62, -4.08, 31.29], [-5.01, -0.16, 31.27], [-6.24, -2.08, 31.24], [-1.5, -7.26, 29.14], [-1.21, -2.09, 29.05], [-3.69, -5.21, 29.14], [-4.25, -2.13, 28.95]], "relaxed_positions_A": [[-8.17, -4.29, 7.32], [0.22, -3.48, 7.06], [-6.26, -3.8, 6.88], [-0.58, -2.94, 8.52], [-2.16, -3.46, 8.63], [-0.39, -1.13, 8.55], [-4.04, -7.77, 8.48], [-5.65, -8.04, 9.13], [-3.71, -6.13, 8.51], [0.13, -3.56, 9.88], [-4.89, -3.78, 9.52], [1.83, -4.74, 10.41], [-3.16, -4.76, 10.08], [-1.47, -5.92, 10.56], [-6.63, -5.89, 10.62], [-2.61, -1.74, 11.93], [-0.96, -1.08, 11.97], [-2.66, -3.5, 11.88], [-5.8, -6.44, 11.94], [-4.17, -5.76, 11.87], [-5.85, -8.22, 12.01], [-1.49, -5.94, 13.31], [-6.6, -5.94, 13.31], [1.87, -4.75, 13.59], [-3.24, -4.75, 13.59], [0.13, -3.56, 13.88], [-4.98, -3.56, 13.88], [-0.66, -3.03, 15.25], [-2.3, -3.7, 15.25], [-0.64, -1.26, 15.25], [-3.89, -7.78, 15.25], [-5.53, -8.45, 15.25], [-3.87, -6.01, 15.25], [0.13, -3.56, 16.62], [-4.98, -3.56, 16.62], [1.87, -4.75, 16.9], [-3.24, -4.75, 16.9], [-1.49, -5.94, 17.19], [-6.6, -5.94, 17.19], [-2.58, -1.72, 18.56], [-0.94, -1.05, 18.56], [-2.6, -3.49, 18.56], [-5.82, -6.48, 18.56], [-4.18, -5.81, 18.56], [-5.84, -8.25, 18.56], [-1.49, -5.94, 19.93], [-6.6, -5.94, 19.93], [1.87, -4.75, 20.21], [-3.24, -4.75, 20.21], [0.13, -3.56, 20.5], [-4.98, -3.56, 20.5], [-0.64, -3.03, 21.88], [-2.28, -3.71, 21.88], [-0.62, -1.25, 21.91], [-3.89, -7.79, 21.87], [-5.53, -8.46, 21.89], [-3.86, -6.02, 21.87], [0.16, -3.59, 23.22], [-4.97, -3.54, 23.23], [-8.31, -4.81, 23.49], [-3.26, -4.74, 23.51], [-1.53, -5.91, 23.98], [-6.58, -5.96, 23.83], [-2.59, -1.71, 25.26], [-1.05, -0.94, 25.3], [-2.48, -3.49, 25.17], [-5.84, -6.41, 25.26], [-4.17, -5.72, 25.23], [-5.83, -8.16, 25.24], [-1.28, -6.09, 26.79], [-6.67, -5.84, 26.58], [-3.03, -4.76, 26.79], [-6.3, -9.05, 7.32], [2.09, -8.24, 7.06], [-4.39, -8.55, 6.88], [1.29, -7.69, 8.52], [-0.28, -8.21, 8.63], [1.48, -5.88, 8.55], [-5.92, -3.01, 8.48], [-7.53, -3.29, 9.13], [-5.58, -1.38, 8.51], [2.0, -8.32, 9.88], [-3.01, -8.54, 9.52], [3.71, -9.49, 10.41], [-5.03, -0.01, 10.08], [-3.34, -1.17, 10.56], [-8.5, -1.14, 10.62], [-0.74, -6.5, 11.93], [0.91, -5.83, 11.97], [-0.79, -8.25, 11.88], [-7.67, -1.69, 11.94], [-6.04, -1.01, 11.87], [-7.73, -3.47, 12.01], [-3.36, -1.19, 13.31], [-8.47, -1.19, 13.31], [0.0, 0.0, 13.59], [-5.11, 0.0, 13.59], [2.0, -8.32, 13.88], [-3.11, -8.32, 13.88], [1.22, -7.78, 15.25], [-0.42, -8.45, 15.25], [1.24, -6.01, 15.25], [-5.77, -3.03, 15.25], [-7.41, -3.7, 15.25], [-5.75, -1.26, 15.25], [2.0, -8.32, 16.62], [-3.11, -8.32, 16.62], [0.0, 0.0, 16.9], [-5.11, 0.0, 16.9], [-3.36, -1.19, 17.19], [-8.47, -1.19, 17.19], [-0.71, -6.48, 18.56], [0.93, -5.81, 18.56], [-0.73, -8.25, 18.56], [-7.69, -1.72, 18.56], [-6.05, -1.05, 18.56], [-7.71, -3.49, 18.56], [-3.36, -1.19, 19.93], [-8.47, -1.19, 19.93], [0.0, 0.0, 20.21], [-5.11, 0.0, 20.21], [2.0, -8.32, 20.5], [-3.11, -8.32, 20.5], [1.21, -7.78, 21.85], [-0.43, -8.44, 21.84], [1.22, -6.02, 21.85], [-5.77, -3.03, 21.86], [-7.4, -3.71, 21.85], [-5.75, -1.26, 21.85], [1.96, -8.29, 23.24], [-3.09, -8.31, 23.23], [3.7, -9.43, 23.61], [-5.07, 0.0, 23.46], [-3.36, -1.2, 23.89], [-8.61, -1.15, 23.97], [-0.62, -6.49, 25.23], [0.93, -5.76, 25.17], [-0.61, -8.24, 25.09], [-7.63, -1.8, 25.14], [-6.05, -1.01, 25.07], [-7.54, -3.49, 24.96], [-3.54, -1.36, 26.65], [-8.27, -1.66, 26.7], [-1.53, -9.4, 26.74], [-4.11, -9.38, 54.53], [-1.19, -9.23, 54.29], [-6.93, -2.64, 54.29], [-2.08, -0.33, 54.3], [-8.91, -2.63, 52.05], [2.08, -6.63, 52.12], [-5.04, -7.38, 52.24], [-6.32, -9.24, 52.23], [-1.93, -0.44, 49.96], [-8.21, -4.51, 49.8], [0.1, -7.39, 49.8], [-4.43, -9.17, 49.64], [2.29, -6.79, 47.64], [-4.72, -6.88, 47.48], [-0.16, -0.25, 47.48], [-8.66, -2.82, 47.32], [-2.16, -0.27, 45.16], [-4.66, -9.02, 45.16], [-5.27, -0.27, 45.16], [-6.59, -2.09, 45.16], [-8.65, -2.82, 43.0], [-4.72, -6.88, 42.84], [-0.16, -0.26, 42.84], [2.29, -6.79, 42.68], [-4.43, -9.17, 40.67], [-1.22, -9.26, 40.51], [-6.88, -2.63, 40.52], [-1.93, -0.44, 40.36], [-8.89, -2.65, 38.19], [2.07, -6.64, 38.2], [-5.02, -7.4, 38.2], [-6.34, -9.22, 38.19], [-1.93, -0.44, 36.03], [-8.21, -4.51, 35.88], [0.1, -7.39, 35.87], [-4.43, -9.17, 35.72], [2.29, -6.79, 33.71], [-4.72, -6.88, 33.55], [-0.16, -0.25, 33.55], [-8.72, -2.9, 33.17], [-1.93, -0.19, 31.18], [-4.37, -9.29, 31.28], [1.52, -4.51, 30.24], [0.48, -6.22, 31.4], [-8.55, -4.26, 27.12], [-4.58, -7.27, 29.17], [0.65, -2.42, 30.09], [-9.93, -0.01, 27.24], [-0.87, -4.62, 54.53], [-8.17, -4.47, 54.29], [0.05, -7.39, 54.29], [-5.31, -5.08, 54.3], [-1.93, -7.38, 52.05], [-4.91, -1.88, 52.12], [-1.81, -2.62, 52.24], [-3.08, -4.49, 52.23], [-5.16, -5.19, 49.96], [-1.23, -9.26, 49.8], [-6.88, -2.63, 49.8], [-1.2, -4.41, 49.64], [-4.69, -2.04, 47.64], [-1.48, -2.13, 47.48], [-3.39, -5.01, 47.48], [-1.67, -7.57, 47.32], [-5.4, -5.03, 45.16], [-1.42, -4.26, 45.16], [1.71, -5.02, 45.16], [0.39, -6.85, 45.16], [-1.67, -7.57, 43.0], [-1.48, -2.13, 42.84], [-3.39, -5.01, 42.84], [-4.69, -2.04, 42.68], [-1.2, -4.41, 40.67], [-8.21, -4.5, 40.51], [0.1, -7.39, 40.52], [-5.16, -5.19, 40.36], [-1.91, -7.4, 38.19], [-4.91, -1.89, 38.2], [-1.78, -2.65, 38.2], [-3.1, -4.47, 38.19], [-5.16, -5.19, 36.03], [-1.23, -9.26, 35.88], [-6.88, -2.63, 35.87], [-1.2, -4.41, 35.72], [-4.69, -2.04, 33.71], [-1.48, -2.13, 33.55], [-3.39, -5.01, 33.55], [-1.62, -7.48, 33.37], [-5.74, -5.16, 31.18], [-1.64, -4.1, 31.24], [-5.0, -0.2, 31.24], [-6.24, -2.12, 31.2], [-1.48, -7.28, 29.18], [-1.24, -2.18, 28.92], [-3.7, -5.28, 29.12], [-4.28, -2.16, 28.92]], "largest_force_eV_per_A": 0.037}, "notes_on_the_results": {"warnings": ["The slab of InVO₄ carries a field, by which its levels are put 0.28 eV lower at the interface than in its middle. The values are less sure for that.", "InVO₄'s bare levels, and so the dipole, are those of its partly filled plane, and may be far from a real surface's. So may the line-up, where the crystals hardly bond.", "The slab of SrP carries a field, by which its levels are put 0.37 eV higher at the interface than in its middle. The values are less sure for that.", "Alone, the slab of SrP has states deep in its gap, as a face that isn't fully reconstructed does. Its bare levels, the dipole and the work may therefore be far from a real surface's, and so may the line-up where the crystals hardly bond.", "The joined cell has next to no gap in r²SCAN, so the offsets depend on how the states there are filled.", "The joined cell has rearranged, moving an atom of Sr in SrP by 3.6 Å, and another search could end elsewhere.", "The crystals have begun to react or mix, and the values include that. These atoms have lost at least half of their shortest bonds to their own crystal, and are bonded to the other: 1 Sr of SrP (from P to O).", "Alone, the slab of InVO₄ has rearranged, moving an atom of O by 1.3 Å. Its bare levels are that slab's, and the work is measured against it."]}, "run_times": ["structure search with the learned potential PET-MAD and D3 (240 atoms): 610 s on 16 vCPUs (Intel Xeon).", "r²SCAN+rVV10 potentials and edges of a bulk crystal in our DFT code, 2 runs (12 atoms): 7 to 9 s each on 16 vCPUs (AMD EPYC).", "HSE06 band edges of a bulk crystal in our DFT code, 2 runs (12 atoms): 11 to 15 s each on 16 vCPUs (AMD EPYC, Intel Xeon).", "r²SCAN+rVV10 relaxation of a slab in our DFT code, 3 runs (96 to 240 atoms): 97 to 690 s each on 16 vCPUs (AMD EPYC).", "r²SCAN+rVV10 single point of a slab in our DFT code, 3 runs (96 to 240 atoms): 42 to 238 s each on 16 vCPUs (AMD EPYC, Intel Xeon)."]}